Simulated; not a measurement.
{"property": "nucleation of a metal on a surface: a small cluster, flat against heaped", "metal": "Pt", "atoms": 4, "substrate": "Cu(100)", "series": ["Pt clusters on Cu(100), by the number of atoms", "Clusters of 4 atoms on Cu(100), by the metal", "Clusters of 4 Pt atoms, by the substrate"], "slab": "The slab was cut from the bulk crystal, and its lowest 32 atoms are held. Its cell has 80 atoms.", "method": "Plane-wave PAW DFT, with a dipole correction, a 3×3 k-mesh and 0.15 eV of Gaussian smearing, from which the energies are extrapolated to none. r²SCAN+rVV10 (cutoff 570 eV) chose the structures. RPBE (420 eV) and PBEsol (420 eV) relaxed those again wherever they give a value, with no wider search. Each of these has its own lattice constant. In the DFT code each final energy had a search for lower electronic states with collinear spins, which doesn't try every magnetic order. There is no spin–orbit, zero-point or thermal term, and no vibrations were calculated. The free atom is in each method's lowest state, which needn't be the real atom's.", "search": "The learned potentials PET-MAD-S v1.6.0 and PET-OMat-S v1.0.0 (with D3) relaxed 200 random, grown and altered starts, and any that split or came within 4.3 Å of its periodic image was dropped. r²SCAN+rVV10 at 450 eV on a 2×2 k-mesh shifted off Γ began to relax 12 of their low structures, and went on with 4, of which 2 had the full settings. A potential also chose some of the relaxations' steps, but every structure here ends on DFT's own forces (at most 0.06 eV/Å, or 0.08 in the other relaxed methods).", "definitions": "A cluster is heaped if an atom sits on top of others, or stands over 1.2 Å above one and clearly further from the slab, so an upright one counts. Any other is called flat, and can be tilted, puckered or even three-dimensional. Either may be a saddle. One under which a bond of the slab has parted counts apart, as reacted. Reactions, alloying and defects weren't searched for. But for their difference, the energies are of the lower of flat and heaped, and a positive binding is a gain.", "known_errors": "This method missed our own marks against measurements. In r²SCAN+rVV10, dimers' binding on metals had a median error of 47% (0.09 eV; always guessing the measured median gives 34%), too strong in 6 of 14, with the right sign in 10 of 11 changes over 0.1 eV. Lone atoms' binding, nearly all on metals, had a median error of 26% (0.53 eV; always guessing the measured median gives 15%), too strong in 21 of 26, with the right sign in 48 of 62 changes over 0.1 eV. Whether the flat cluster of six is the lower gave the observed wetting in 50 of 59 pairs, and wrongly said 'wets' in 9 and 'does not wet' in 0, while guessing that metals alone are wetted gets 50. No nitride, silica or passivated face was among these. A search of twice the effort from another seed, on 25 random pairs of this sort, ended over 0.1 eV lower for 8 of 129 structures and as much higher for 1 (by at most 1.2 eV, or 11% of that one's binding against free atoms). It found 6 forms that the first hadn't, and missed 3. With a denser mesh (and a metal one layer thicker) or a wider sheet, the binding per atom of 12 clusters of four against free atoms moved by at most 0.09 eV (2%). Heaped less flat moved by at most 0.11 eV (10% of its mean size), but for one case whose new search missed the lowest heap, by 2.0 eV.", "doubts": ["Some of these results are doubtful; see the notes after them."], "energies_eV": {"heaped less flat, for the whole cluster (positive if flat is lower)": {"r²SCAN+rVV10": 1.61, "RPBE": 1.21, "PBEsol": 1.44}, "binding per atom, against lone adatoms": {"r²SCAN+rVV10": 0.28, "RPBE": 0.18, "PBEsol": 0.32}, "binding of the last atom, against a lone adatom": {"r²SCAN+rVV10": 0.17, "RPBE": 0.05, "PBEsol": 0.22}, "energy per atom over the bulk metal": {"r²SCAN+rVV10": 0.42, "RPBE": 0.26, "PBEsol": 0.5}, "binding per atom, against free atoms": {"r²SCAN+rVV10": 5.69, "RPBE": 4.57, "PBEsol": 5.91}, "binding against two clusters, of 2 and 2 atoms": {"r²SCAN+rVV10": 0.68, "RPBE": 0.48, "PBEsol": 0.69}}, "agreement_on_the_sign": {"heaped less flat, for the whole cluster (positive if flat is lower)": "all 3 methods agree", "binding per atom, against lone adatoms": "all 3 methods agree"}, "structures_in_r²SCAN+rVV10": {"surface_cell_ang": [[10.07, 0.0], [0.0, 10.07]], "flat": {"shape": "planar", "raised_atoms": 0, "distances_between_neighbours_ang": [2.56, 2.56, 2.61], "each_atom's_nearest_in_the_slab_ang": ["Cu 2.44, Cu 2.46, Cu 2.50, Cu 2.51", "Cu 2.49, Cu 2.54, Cu 2.54, Cu 2.59", "Cu 2.46, Cu 2.46, Cu 2.53, Cu 2.54", "Cu 2.49, Cu 2.50, Cu 2.50, Cu 2.52"], "heights_over_the_clean_slab's_highest_atom_but_H_ang": [1.7, 1.8, 1.76, 1.72], "largest_move_of_a_slab_atom_but_H_ang": 0.14, "bader_charge_e": -1.6, "atoms'_Hirshfeld_moments_muB": [0.0, 0.0, 0.0, 0.0], "moment_of_the_cell_muB": 0.0, "work_function_eV": 5.05, "binding_within_the_cluster_lifted_off_and_frozen_eV": 8.56, "binding_of_that_frozen_cluster_to_the_slab_eV": 14.2, "distance_to_its_periodic_image_ang": 5.0, "atoms_from_its_middle_ang": ["Pt -1.93 1.96 -0.04", "Pt -1.92 -0.65 0.06", "Pt 3.20 -0.65 0.01", "Pt 0.64 -0.66 -0.03"], "nearest_slab_atoms_ang": ["Cu -3.23 3.20 -1.70", "Cu -0.61 3.20 -1.71", "Cu 4.39 0.66 -1.70", "Cu 4.43 -1.94 -1.69", "Cu 1.91 -2.02 -1.68", "Cu -3.18 -1.93 -1.67", "Cu -3.24 0.62 -1.69", "Cu -0.66 -2.01 -1.68", "Cu 1.91 0.71 -1.69", "Cu -0.61 0.67 -1.75"]}, "heaped": {"shape": "three-dimensional", "raised_atoms": 1, "distances_between_neighbours_ang": [2.56, 2.56, 2.59, 2.67, 2.67], "each_atom's_nearest_in_the_slab_ang": ["Cu 2.43, Cu 2.44, Cu 2.51, Cu 2.52", "Cu 2.44, Cu 2.49, Cu 2.49, Cu 2.55", "Cu 3.40", "Cu 2.43, Cu 2.44, Cu 2.51, Cu 2.52"], "heights_over_the_clean_slab's_highest_atom_but_H_ang": [1.68, 1.68, 3.41, 1.68], "largest_move_of_a_slab_atom_but_H_ang": 0.14, "bader_charge_e": -1.22, "atoms'_Hirshfeld_moments_muB": [0.0, 0.0, 0.0, 0.0], "moment_of_the_cell_muB": 0.0, "work_function_eV": 4.97, "binding_within_the_cluster_lifted_off_and_frozen_eV": 10.56, "binding_of_that_frozen_cluster_to_the_slab_eV": 10.59, "distance_to_its_periodic_image_ang": 7.4, "atoms_from_its_middle_ang": ["Pt 1.66 -1.00 -0.43", "Pt -1.01 -1.01 -0.43", "Pt 0.35 0.35 1.30", "Pt -1.00 1.66 -0.43"], "nearest_slab_atoms_ang": ["Cu 0.31 2.88 -2.08", "Cu 2.88 0.31 -2.08", "Cu -2.32 2.89 -2.07", "Cu 2.89 -2.32 -2.07", "Cu -2.29 -2.29 -2.07", "Cu -2.37 0.31 -2.05", "Cu 0.31 -2.37 -2.05", "Cu 0.35 0.35 -2.10", "Cu -0.97 -0.97 -3.79", "Cu -0.99 1.55 -3.82", "Cu 1.55 -0.99 -3.82"]}}, "lone_adatom": {"binding_against_the_free_atom_eV": {"r²SCAN+rVV10": 5.41, "RPBE": 4.39, "PBEsol": 5.59}, "in_r²SCAN+rVV10": {"each_atom's_nearest_in_the_slab_ang": ["Cu 2.44, Cu 2.44, Cu 2.44, Cu 2.44"], "heights_over_the_clean_slab's_highest_atom_but_H_ang": [1.64], "largest_move_of_a_slab_atom_but_H_ang": 0.09, "bader_charge_e": -0.56, "atoms'_Hirshfeld_moments_muB": [0.0], "moment_of_the_cell_muB": 0.0, "work_function_eV": 4.65}}, "free_atom's_unpaired_electrons": {"r²SCAN+rVV10": 2.0, "RPBE": 2.0, "PBEsol": 2.0}, "bulk_metal_cohesive_energy_eV": {"r²SCAN+rVV10": 6.11, "RPBE": 4.83, "PBEsol": 6.41}, "clean_slab_in_r²SCAN+rVV10": {"work_function_eV": 4.6}, "other_runs": "Those of the lone adatom, the clean slab and the other references are in this pair's record of two atoms, and each smaller cluster's in its own.", "notes_on_the_results": {"doubts": ["With 4 Pt a learned potential gave a lower structure that came too near its periodic image, such as an endless chain, so a larger cell may hold a lower and longer shape.", "The program questioned the state or energy of the free atom in PBEsol (fractionally_occupied_shell)."]}, "run_times": ["search for a cluster's structures on the learned potential PET-MAD-S v1.6.0 (84 atoms): 373 s on 8 vCPUs (AMD EPYC).", "search for a cluster's structures on the learned potential PET-OMat-S v1.0.0 (84 atoms): 264 s on 8 vCPUs (AMD EPYC).", "r²SCAN+rVV10 points of a first look at a cluster (first steps chosen on PET-MAD-S v1.6.0, corrected to them), in the DFT code, 6 runs (84 atoms): 104 to 307 s each on 8 vCPUs (AMD EPYC, Intel Xeon).", "r²SCAN+rVV10 points of a first look at a cluster (first steps chosen on PET-OMat-S v1.0.0, corrected to them), in the DFT code, 6 runs (84 atoms): 106 to 259 s each on 8 vCPUs (AMD EPYC, Intel Xeon).", "r²SCAN+rVV10 points that relax a cluster (first steps chosen on PET-OMat-S v1.0.0, corrected to them), in the DFT code (84 atoms): 343 s on 8 vCPUs (AMD EPYC).", "r²SCAN+rVV10 points that relax a cluster, with the search for lower states (first steps chosen on PET-MAD-S v1.6.0, corrected to them), in the DFT code, 2 runs (84 atoms): 1,531 to 1,718 s each on 16 vCPUs (AMD EPYC, Intel Xeon 6975P-C).", "RPBE points that relax a cluster, with the search for lower states (first steps chosen on PET-MAD-S v1.6.0, corrected to them), in the DFT code, 2 runs (84 atoms): 297 to 378 s each on 16 vCPUs (AMD EPYC).", "PBEsol points that relax a cluster, with the search for lower states (first steps chosen on PET-MAD-S v1.6.0, corrected to them), in the DFT code, 2 runs (84 atoms): 680 to 882 s each on 16 vCPUs (Intel Xeon, Intel Xeon Platinum 8488C).", "r²SCAN+rVV10 single points of a cluster lifted off its slab, with the search for lower states, in the DFT code, 2 runs (4 atoms): 603 to 876 s each on 8 vCPUs (AMD EPYC 9755)."]}